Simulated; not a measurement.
{"series": "The slip by 1/2[1 -1 0] on (1 1 1), in the shuffle set in diamond-cubic C, by biaxial strain", "what_changes": "the biaxial strain", "about": "These values are gathered from the members' own records, and the series may have further members that aren't given here. A pair of members is compared in the methods that have both. The methods disagree on it if two put it in opposite orders, each by more than any stated margin, and it's otherwise too close to tell if one is within that margin. Signs are counted likewise. A percentage is null where the mean size is within the margin. Agreement between methods doesn't show that they're right.", "quantities": [{"quantity": "the highest energy on the straight path, in mJ/m²", "methods_and_checks": [{"for": ["−2% of biaxial strain", "+2% of biaxial strain"], "about": "r²SCAN relaxed a member in the DFT code, with plane waves and PAW, and any other functional is a single point on that structure, scaled to its own volume but for HSE06 and TASK. The strain lies in the fault's plane, and the crystal is free along the normal. The energy of slip hasn't been checked against measurements. The effect of strain or of carriers hasn't been checked against measurements."}, {"for": ["none"], "about": "r²SCAN relaxed a member in the DFT code, with plane waves and PAW, and any other functional is a single point on that structure, scaled to its own volume but for HSE06 and TASK. The energy of slip hasn't been checked against measurements."}], "members": [{"member": "−2% of biaxial strain", "r2SCAN": 9384.0, "HSE06": 10374.0, "PBEsol": 9854.0, "LDA": 10191.0}, {"member": "none", "r2SCAN": 9131.0, "HSE06": 10067.0, "PBEsol": 9700.0, "LDA": 10034.0}, {"member": "+2% of biaxial strain", "r2SCAN": 8915.0, "HSE06": 9798.0, "PBEsol": 9576.0, "LDA": 9931.0}], "agreement": {"margin": 5.0, "all methods": {"on_each_member's_sign": {"agree": 3, "disagree": 0}, "on_each_pair's_order": {"agree": 3, "disagree": 0}}, "HSE06 against r2SCAN": {"on_each_member's_sign": {"agree": 3, "disagree": 0}, "on_each_pair's_order": {"agree": 3, "disagree": 0}, "mean_difference": 936.0, "mean_absolute_difference_as_percent_of_the_mean_size": 10.2, "mean_absolute_difference_in_changes_between_members_as_percent_of_their_mean_size": 22.8}, "PBEsol against r2SCAN": {"on_each_member's_sign": {"agree": 3, "disagree": 0}, "on_each_pair's_order": {"agree": 3, "disagree": 0}, "mean_difference": 567.0, "mean_absolute_difference_as_percent_of_the_mean_size": 6.2, "mean_absolute_difference_in_changes_between_members_as_percent_of_their_mean_size": 40.7}, "LDA against r2SCAN": {"on_each_member's_sign": {"agree": 3, "disagree": 0}, "on_each_pair's_order": {"agree": 3, "disagree": 0}, "mean_difference": 909.0, "mean_absolute_difference_as_percent_of_the_mean_size": 9.9, "mean_absolute_difference_in_changes_between_members_as_percent_of_their_mean_size": 44.6}}}, {"quantity": "the highest energy on the path that relaxes sideways, in mJ/m²", "methods_and_checks": [{"for": ["−2% of biaxial strain", "+2% of biaxial strain"], "about": "r²SCAN relaxed a member in the DFT code, with plane waves and PAW, and any other functional is a single point on that structure, scaled to its own volume but for HSE06 and TASK. The strain lies in the fault's plane, and the crystal is free along the normal. The energy of slip hasn't been checked against measurements. The effect of strain or of carriers hasn't been checked against measurements."}, {"for": ["none"], "about": "r²SCAN relaxed a member in the DFT code, with plane waves and PAW, and any other functional is a single point on that structure, scaled to its own volume but for HSE06 and TASK. The energy of slip hasn't been checked against measurements."}], "members": [{"member": "−2% of biaxial strain", "r2SCAN": 9059.0, "HSE06": 9988.0, "PBEsol": 8990.0, "LDA": 9278.0}, {"member": "none", "r2SCAN": 8866.0, "HSE06": 9768.0, "PBEsol": 8932.0, "LDA": 9216.0}, {"member": "+2% of biaxial strain", "r2SCAN": 8695.0, "HSE06": 9560.0, "PBEsol": 8895.0, "LDA": 9175.0}], "agreement": {"margin": 5.0, "all methods": {"on_each_member's_sign": {"agree": 3, "disagree": 0}, "on_each_pair's_order": {"agree": 3, "disagree": 0}}, "HSE06 against r2SCAN": {"on_each_member's_sign": {"agree": 3, "disagree": 0}, "on_each_pair's_order": {"agree": 3, "disagree": 0}, "mean_difference": 899.0, "mean_absolute_difference_as_percent_of_the_mean_size": 10.1, "mean_absolute_difference_in_changes_between_members_as_percent_of_their_mean_size": 17.6}, "PBEsol against r2SCAN": {"on_each_member's_sign": {"agree": 3, "disagree": 0}, "on_each_pair's_order": {"agree": 3, "disagree": 0}, "mean_difference": 65.7, "mean_absolute_difference_as_percent_of_the_mean_size": 1.3, "mean_absolute_difference_in_changes_between_members_as_percent_of_their_mean_size": 73.9}, "LDA against r2SCAN": {"on_each_member's_sign": {"agree": 3, "disagree": 0}, "on_each_pair's_order": {"agree": 3, "disagree": 0}, "mean_difference": 350.0, "mean_absolute_difference_as_percent_of_the_mean_size": 3.9, "mean_absolute_difference_in_changes_between_members_as_percent_of_their_mean_size": 71.7}}}]}